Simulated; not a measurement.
{"formula": "RaPt2O6", "space_group": "P-31m", "property": "orbital make-up of the electronic states", "method": {"name": "r²SCAN, with Löwdin's projections of the states", "program": "our DFT code", "known_error": "In our tests on 61 crystals, our DFT code and VASP agreed within 0.05 eV on a centre and 1 point on a share nine times in ten, but another choice of orbitals often changes a share by 10 to 60% of itself, and typically moves a centre by 0.1 eV, or by 0.3 for an early metal's d and 0.7 for a metal's p."}, "notes": ["Our DFT code projects the states on free atoms' orbitals, made orthogonal by Löwdin's method, and our own script averages over energy, so counts and shares are approximate.", "A shell's centre is the mean energy of the middle 80% of its filled states, over all its element's atoms, and its marks are the means around their 10% and 90% points. Its count includes its share of the bonds, so a formally empty shell has one too.", "What a shell has below the lowest energy that is counted, as in the 2s bands of N, O and F, is left out, so its count can be short.", "Energies are from the Fermi level, and states are counted down to −12 eV. A shell may have gaps between its marks, so its centre is a mean and needn't be a level. Weight in a distant band can pull a mark far out, and the centre too.", "Densities of states are of both spins, and are converged to about 5%, except beside narrow peaks and in dips. Those at the Fermi level are averaged over about 0.1 eV, so beside a steep edge they take in its tail.", "The rest of the states lies in shells that aren't named, such as most elements' outer s, or in no orbital, as between the atoms. Most metals' empty p shells aren't projected on, so their neighbours' counts and shares take in part of that weight.", "The empty d shell of Ra is projected on for the shares, and not for the counts.", "The d shell of Ra is wide enough to take in part of the neighbours' states, so its weight at the Fermi level can be too high.", "These states are calculated without spin–orbit coupling, which would split Pt 5d.", "The remaining notes are on the crystal's structure and ground state.", "Nearly all the compounds of Ra from which the hull is built are copies of like elements' compounds, so a missing competing phase is likelier than usual.", "Without a U, r²SCAN can turn an insulating oxide or halide with moments into a metal.", "The magnetic orders were compared without spin–orbit coupling, which is strong on Pt, and can change which is lowest.", "r²SCAN can give a metal moments that are too large, or that the real one lacks, and can choose the wrong order."], "structure": {"cell": {"a": 5.286, "c": 5.905}, "sites": [["Ra", "1a", 0, 0, 0], ["Pt", "2d", "1/3", "2/3", 0.5], ["O", "6k", 0.3798, 0, 0.3158]], "relaxed_in": "r²SCAN", "starting_structure": "a guess, made by putting other elements into another crystal's structure, with its cell estimated from like compounds, by learned potentials and a fit to DFT's volumes"}, "values": {"filled_shells": {"Pt 5d": {"electrons_per_atom": 7.3, "centre_eV": -4.56, "lower_mark_eV": -7.1, "upper_mark_eV": -0.7}, "O 2p": {"electrons_per_atom": 4.9, "centre_eV": -3.49, "lower_mark_eV": -6.8, "upper_mark_eV": -0.8}}, "states_at_the_fermi_level_per_eV_per_atom": 0.088, "mean_states_per_eV_per_atom_in_ranges_from_the_fermi_level": {"−1.5 to 0 eV": 0.63, "−0.3 to 0 eV": 0.53, "0 to 0.3 eV": 0.18, "0 to 1.5 eV": 0.15}, "shares_at_the_fermi_level_percent": {"O 2p": 60, "Pt 5d": 36, "Ra 6d": 1, "the rest": 3}, "states_at_the_fermi_level_per_eV_per_atom_of_its_element": {"Ra 6d": 0.01, "Pt 5d": 0.14, "O 2p": 0.079}}, "ground_state": {"method": "r²SCAN", "program": "our DFT code", "energy_above_hull_meV_per_atom": 18, "magnetic_order": "antiferromagnetic"}, "notes_on_the_results": {"notes": ["Within 1.5 eV of the Fermi level the density of states, per eV and atom and averaged over about 0.1 eV, is highest (1.00) at −0.40 eV. It stays above half of that from −0.88 to −0.12 eV. Within 1.5 eV of the Fermi level it is lowest (0.000) at the upper end of that range.", "The remaining notes are on the crystal's structure and ground state.", "Spin–orbit coupling takes the ground state's density of states at the Fermi level from 0.09 to 0.41 per eV per atom."]}, "run_times": {"this_property": ["Our DFT code, r²SCAN single point with density of states, 2 runs (18 atoms, 192 k-points, 1,176-point k-mesh for the density of states, spin-polarised): 56 to 71 s each on 16 vCPUs (Intel Xeon).", "Of these, the runs added for the analysis of the shells (methods run: r²SCAN) used 15 vCPU-minutes.", "Of these, the runs added for the analysis of the Fermi level (methods run: r²SCAN) used 19 vCPU-minutes.", "A calculation may also rest on runs that weren't added for it."]}}